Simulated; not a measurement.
{"material": "P4₂/nmc ZrO₂(101) on Cmcm Al₂TiO₅(010)", "family": "junctions of semiconductors and insulators", "design": {"substrate": "Al2TiO5", "film": "ZrO2 P4_2/nmc", "fit": 1}, "method": "One abrupt interface between two stoichiometric slabs in vacuum, at 0 K, with the film strained to the substrate. Indices are on the axes of each space group's standard setting. Each crystal was relaxed beforehand in r²SCAN+rVV10 in VASP. The learned potential PET-MAD ranked its faces and endings, and with D3 chose the arrangement, and but for magnetic metals and some other magnets set the film's thinning and inner displacements and each slab's far face, which DFT holds as they are. r²SCAN+rVV10 in our DFT code (PAW, 480 eV, dipole correction) relaxed up to 6 Å on each side of the interface, and the same atoms of each slab alone, for up to three pairs of endings. The values are those of the pair with the highest work of separation less the cost of its two cuts, which is the potential's less what the bare slabs gain in DFT. Band edges are those of the unstrained bulk crystals in HSE06, plus any spin–orbit shift from r²SCAN in VASP, lined up by the atoms' potentials in each slab's middle, and followed to the interface along any field there.", "check_against_measurements": {"summary": "The valence offsets were compared with published measurements on 103 pairs, whatever face was measured, and the conduction offsets on 40, many of them derived from measured gaps. They were 0.91 and 0.93 eV off (root mean square). Half of the valence offsets were within 0.38 eV, but 19 missed by over 1 eV, and the worst by 3.9 eV. Sorted afterwards, those with a face that is said to be made neutral by a partly filled plane, or with a warning of a field, did no better than predicting no change, and those with a gap of over 6 eV were about 1.2 eV off. The work and the dipole are unchecked. About a fifth of the library was added after this comparison: most of its magnets, ordered alloys and semimetals, every crystal of over 24 atoms, and those with Pr, Nd or a noble gas.", "properties": {"valence offset": {"bar": "missed, with a mean error in a change of 0.92 eV, against a bar of 0.35 and 1.76 for predicting no change", "least_change_taken_as_resolved": "0.95 eV"}, "conduction offset": {"bar": "missed, with a mean error in a change of 0.70 eV, against a bar of 0.35 and 1.42 for predicting no change", "least_change_taken_as_resolved": "0.95 eV"}}}, "known_limit": "Our DFT code often warns that a k-mesh, which is shifted off Γ, lacks the crystal's symmetry. For 107 bulk crystals with that warning, the HSE06 gaps were within 0.1 eV of VASP's. Its effect on the slabs is untested.", "warnings": ["Nothing tests how far the two crystals would react in time, or whether this interface could be grown. Other faces, endings or oxygen contents can give very different values."], "caution": "Some of these results are doubtful; see the notes after them.", "substrate": {"formula": "Al2TiO5", "space_group": "Cmcm", "lattice_lengths_A": [3.59, 9.327, 9.641], "face": "(010)", "cells_in_the_ending": 1, "outer_planes_before_relaxing": "O₂, Al₂ at 0.9 Å, TiO₂ at 1.3 Å, O₂ at 1.9 Å", "on_the_relaxed_bare_face": "each element's outermost atom lies at a depth of 0.0 Å for O, 1.0 Å for Ti and 1.1 Å for Al", "hse06_gap_eV": 4.72, "r2scan_rvv10_gap_without_spin_orbit_coupling_eV": 3.43, "spin_orbit_coupling_included": false, "bare_ionisation_energy_eV": 9.01, "bare_electron_affinity_eV": 4.29}, "film": {"formula": "ZrO2", "space_group": "P4_2/nmc", "lattice_lengths_A": [3.596, 3.596, 5.201], "face": "(101)", "cells_in_the_ending": 1, "outer_planes_before_relaxing": "O₂, Zr₂ at 0.9 Å, O₂ at 1.6 Å, O₂ at 3.1 Å", "on_the_relaxed_bare_face": "each element's outermost atom lies at a depth of 0.0 Å for O and 0.9 Å for Zr", "note": "The lattice lengths are the unstrained crystal's, and the bare levels the strained film's.", "hse06_gap_eV": 5.69, "r2scan_rvv10_gap_without_spin_orbit_coupling_eV": 4.58, "spin_orbit_coupling_included": true, "bare_ionisation_energy_eV": 8.27, "bare_electron_affinity_eV": 2.57}, "fit": "3 cells of ZrO₂(101) on 2 of Al₂TiO₅(010), with [010] along [100], in 69.2 Å² and 254 atoms; the film is strained by +1.7% and −0.2% in the plane and −0.3% along its normal", "values": {"valence_offset_eV": -0.01, "conduction_offset_eV": 0.96, "work_of_separation_J_per_m2": 1.76, "shortest_distance_across_A": 1.82, "interface_dipole_eV": -0.76, "alignment": "between types I and II, as the two valence edges are nearly level"}, "standard_errors": {}, "definitions": {"valence_offset_eV": "The film's valence edge less the substrate's.", "conduction_offset_eV": "The film's conduction edge less the substrate's.", "work_of_separation_J_per_m2": "The energy to part the interface into two relaxed slabs, with the film still strained.", "shortest_distance_across_A": "The shortest distance between an atom of the substrate and one of the film.", "interface_dipole_eV": "How far joining raises the film's levels against the substrate's, from where a common vacuum level puts them."}, "search": ["the learned potential PET-MAD, with D3's dispersion, relaxed 32 placings, and has a work of separation of 1.79 J/m² for this one", "Al₂TiO₅ ends, before relaxing and in one cell of its face, in O₂, Al₂ at 0.9 Å, TiO₂ at 1.3 Å, O₂ at 1.9 Å", "ZrO₂ ends, before relaxing and in one cell of its face, in O₂, Zr₂ at 0.9 Å, O₂ at 1.6 Å, O₂ at 3.1 Å"], "other_endings": [], "bonding": "shortest distance across 1.82 Å (O–Al, the film's atom first); contacts within 1.17 times their covalent radii and 0.7 Å of both atoms' shortest: O–Al 5.8 per nm² at 1.82–1.89 Å, Zr–O 5.8 per nm² at 2.07–2.18 Å", "structure": {"cell_A": [[3.59, 0.0, 0.0], [0.0, 19.282, 0.0], [0.0, 0.0, 51.84]], "symbols": "O O Al Al Ti O O O O O O Ti Al Al O O O O Al Al Ti O O O O O O Ti Al Al O O O O Al Al Ti O O O O O O Ti Al Al O O O O Al Al Ti O O O O O O Ti Al Al O O O O Al Al Ti O O O O O O Ti Al Al O O O O Al Al Ti O O O O O O Ti Al Al O O O O Al Al Ti O O O O O O Ti Al Al O O O O Al Al Ti O O O O O O Ti Al Al O O O O Zr Zr O O O O Zr Zr O O O O Zr Zr O O O O Zr Zr O O O O Zr Zr O O O O Zr Zr O O O O Zr Zr O O O O Zr Zr O O O O Zr Zr O O O O Zr Zr O O O O Zr Zr O O O O Zr Zr O O O O Zr Zr O O O O Zr Zr O O O O Zr Zr O O O O Zr Zr O O O O Zr Zr O O O O Zr Zr O O O O Zr Zr O O O O Zr Zr O O O O Zr Zr O O", "substrate_atoms": 128, "positions_from_the_learned_potential_A": [[3.59, 3.85, 6.76], [3.59, 0.97, 6.77], [3.59, 9.21, 7.84], [3.59, 5.26, 7.84], [3.59, 2.41, 7.79], [1.79, 5.52, 8.03], [1.79, 8.95, 8.04], [3.59, 7.23, 8.49], [1.79, 2.41, 8.72], [3.59, 4.2, 9.35], [3.59, 0.62, 9.35], [1.79, 7.23, 9.31], [1.79, 0.65, 9.72], [1.79, 4.17, 9.72], [1.79, 5.93, 10.58], [1.79, 8.53, 10.58], [1.79, 3.68, 11.45], [1.79, 1.14, 11.45], [1.8, 9.1, 12.33], [1.8, 5.36, 12.33], [1.8, 2.41, 12.74], [0.0, 5.46, 12.76], [0.0, 9.0, 12.76], [1.8, 7.23, 13.21], [0.0, 2.41, 13.49], [1.8, 4.18, 13.94], [1.8, 0.64, 13.94], [0.0, 7.23, 13.96], [0.0, 0.54, 14.37], [0.0, 4.28, 14.37], [0.0, 5.95, 15.27], [0.0, 8.51, 15.27], [3.59, 3.69, 16.1], [3.59, 1.13, 16.1], [3.59, 9.1, 16.99], [3.59, 5.36, 16.99], [0.0, 2.41, 17.41], [1.8, 5.46, 17.43], [1.8, 9.0, 17.43], [0.0, 7.23, 17.87], [1.8, 2.41, 18.16], [3.59, 4.18, 18.6], [3.59, 0.64, 18.6], [1.8, 7.23, 18.62], [1.8, 0.54, 19.04], [1.8, 4.28, 19.04], [1.83, 5.94, 19.92], [1.83, 8.52, 19.92], [1.83, 3.69, 20.78], [1.79, 1.14, 20.77], [1.86, 9.11, 21.63], [1.88, 5.36, 21.65], [1.84, 2.41, 22.09], [0.08, 5.47, 22.08], [0.07, 9.01, 22.06], [1.86, 7.24, 22.45], [0.05, 2.41, 22.88], [1.94, 4.18, 23.29], [1.75, 0.62, 23.25], [0.06, 7.25, 23.2], [3.53, 0.51, 23.74], [0.17, 4.3, 23.76], [0.37, 6.01, 24.5], [3.32, 8.52, 24.52], [3.59, 13.49, 6.76], [3.59, 10.61, 6.77], [3.59, 18.85, 7.84], [3.59, 14.9, 7.84], [3.59, 12.05, 7.79], [1.79, 15.16, 8.03], [1.79, 18.59, 8.04], [3.59, 16.88, 8.49], [1.79, 12.05, 8.72], [3.59, 13.85, 9.35], [3.59, 10.26, 9.35], [1.79, 16.87, 9.31], [1.79, 10.29, 9.72], [1.79, 13.81, 9.72], [1.79, 15.57, 10.58], [1.79, 18.17, 10.58], [1.79, 13.32, 11.45], [1.79, 10.78, 11.45], [1.8, 18.74, 12.33], [1.8, 15.0, 12.33], [1.8, 12.05, 12.74], [0.0, 15.1, 12.76], [0.0, 18.64, 12.76], [1.8, 16.87, 13.21], [0.0, 12.05, 13.49], [1.8, 13.82, 13.94], [1.8, 10.28, 13.94], [0.0, 16.87, 13.96], [0.0, 10.18, 14.37], [0.0, 13.92, 14.37], [0.0, 15.59, 15.27], [0.0, 18.15, 15.27], [3.59, 13.33, 16.1], [3.59, 10.77, 16.1], [3.59, 18.74, 16.99], [3.59, 15.0, 16.99], [0.0, 12.05, 17.41], [1.8, 15.1, 17.43], [1.8, 18.64, 17.43], [0.0, 16.87, 17.87], [1.8, 12.05, 18.16], [3.59, 13.82, 18.6], [3.59, 10.28, 18.6], [1.8, 16.87, 18.62], [1.8, 10.18, 19.04], [1.8, 13.92, 19.04], [1.76, 15.59, 19.92], [1.77, 18.16, 19.92], [1.76, 13.34, 20.77], [1.8, 10.78, 20.75], [1.74, 18.75, 21.65], [1.71, 15.0, 21.66], [1.75, 12.05, 22.06], [3.51, 15.1, 22.09], [3.53, 18.63, 22.08], [1.73, 16.86, 22.48], [3.54, 12.05, 22.85], [1.64, 13.8, 23.29], [1.84, 10.28, 23.21], [3.54, 16.87, 23.22], [0.06, 10.18, 23.7], [3.41, 13.87, 23.77], [3.28, 15.57, 24.53], [0.26, 18.1, 24.55], [2.72, 10.79, 45.08], [0.95, 14.41, 44.87], [0.96, 11.96, 44.12], [2.74, 15.33, 44.27], [2.75, 12.87, 43.59], [0.94, 16.55, 43.29], [2.74, 15.06, 42.19], [0.95, 12.29, 41.91], [0.94, 16.32, 41.24], [2.74, 13.18, 41.35], [2.74, 10.77, 40.71], [0.94, 14.44, 40.41], [2.74, 12.93, 39.26], [0.95, 16.64, 38.95], [0.94, 14.24, 38.34], [2.74, 11.06, 38.38], [2.74, 15.1, 37.79], [0.95, 12.38, 37.46], [2.74, 10.85, 36.32], [0.95, 14.56, 36.0], [0.94, 12.16, 35.4], [2.74, 15.41, 35.43], [2.74, 13.03, 34.84], [0.95, 10.3, 34.51], [2.74, 15.2, 33.37], [0.95, 12.48, 33.05], [0.94, 16.51, 32.45], [2.74, 13.33, 32.49], [2.74, 10.95, 31.89], [0.95, 14.65, 31.57], [2.66, 13.18, 30.4], [0.91, 10.38, 30.2], [1.07, 14.42, 29.49], [2.72, 11.19, 29.59], [2.85, 15.38, 28.79], [0.79, 12.42, 28.77], [2.6, 11.14, 27.41], [1.16, 14.23, 27.21], [0.81, 12.2, 26.71], [2.92, 15.35, 26.55], [3.04, 13.29, 25.55], [0.46, 10.65, 25.41], [2.72, 4.36, 45.08], [0.95, 7.99, 44.87], [0.96, 5.53, 44.12], [2.74, 8.9, 44.27], [2.75, 6.44, 43.59], [0.94, 10.12, 43.29], [2.74, 8.63, 42.19], [0.95, 5.86, 41.91], [0.94, 9.9, 41.24], [2.74, 6.76, 41.35], [2.74, 4.35, 40.71], [0.94, 8.01, 40.41], [2.74, 6.5, 39.26], [0.95, 10.21, 38.95], [0.94, 7.81, 38.34], [2.74, 4.64, 38.38], [2.74, 8.68, 37.79], [0.95, 5.95, 37.46], [2.74, 4.42, 36.32], [0.95, 8.13, 36.0], [0.94, 5.74, 35.4], [2.74, 8.98, 35.43], [2.74, 6.6, 34.84], [0.95, 3.87, 34.51], [2.74, 8.77, 33.37], [0.95, 6.05, 33.05], [0.94, 10.09, 32.45], [2.74, 6.91, 32.49], [2.74, 4.52, 31.89], [0.95, 8.22, 31.57], [2.66, 6.7, 30.43], [0.98, 3.99, 30.1], [0.92, 8.04, 29.5], [2.78, 4.85, 29.55], [2.71, 8.95, 29.07], [0.76, 6.16, 28.61], [2.52, 4.5, 27.47], [0.92, 8.71, 27.32], [0.73, 5.75, 26.57], [2.79, 9.06, 26.49], [2.53, 6.89, 26.49], [0.47, 3.77, 25.53], [2.72, 17.22, 45.08], [0.95, 1.56, 44.87], [0.96, 18.39, 44.12], [2.74, 2.47, 44.27], [2.75, 0.01, 43.59], [0.94, 3.7, 43.29], [2.74, 2.21, 42.19], [0.95, 18.72, 41.91], [0.94, 3.47, 41.24], [2.74, 0.33, 41.35], [2.74, 17.2, 40.71], [0.94, 1.58, 40.41], [2.74, 0.08, 39.26], [0.95, 3.78, 38.95], [0.94, 1.39, 38.34], [2.74, 17.49, 38.38], [2.74, 2.25, 37.79], [0.95, 18.8, 37.46], [2.74, 17.28, 36.32], [0.95, 1.7, 36.0], [0.94, 18.59, 35.4], [2.74, 2.56, 35.43], [2.74, 0.17, 34.84], [0.95, 16.72, 34.51], [2.74, 2.35, 33.37], [0.95, 18.91, 33.05], [0.94, 3.66, 32.45], [2.74, 0.48, 32.49], [2.74, 17.37, 31.89], [0.95, 1.79, 31.57], [2.78, 0.25, 30.45], [1.0, 16.72, 30.1], [1.1, 1.47, 29.54], [2.79, 17.68, 29.5], [2.9, 2.38, 28.97], [1.01, 18.86, 28.79], [2.82, 18.1, 27.35], [1.16, 1.65, 27.31], [0.96, 18.63, 26.54], [2.99, 2.53, 26.78], [3.14, 0.94, 25.49], [1.14, 16.55, 26.52]], "relaxed_positions_A": [[3.59, 3.85, 6.76], [3.59, 0.97, 6.77], [3.59, 9.21, 7.84], [3.59, 5.26, 7.84], [3.59, 2.41, 7.79], [1.79, 5.52, 8.03], [1.79, 8.95, 8.04], [3.59, 7.23, 8.49], [1.79, 2.41, 8.72], [3.59, 4.2, 9.35], [3.59, 0.62, 9.35], [1.79, 7.23, 9.31], [1.79, 0.65, 9.72], [1.79, 4.17, 9.72], [1.79, 5.93, 10.58], [1.79, 8.53, 10.58], [1.79, 3.68, 11.45], [1.79, 1.14, 11.45], [1.8, 9.1, 12.33], [1.8, 5.36, 12.33], [1.8, 2.41, 12.74], [0.0, 5.46, 12.76], [0.0, 9.0, 12.76], [1.8, 7.23, 13.21], [0.0, 2.41, 13.49], [1.8, 4.18, 13.94], [1.8, 0.64, 13.94], [0.0, 7.23, 13.96], [0.0, 0.54, 14.37], [0.0, 4.28, 14.37], [0.0, 5.95, 15.27], [0.0, 8.51, 15.27], [3.59, 3.69, 16.1], [3.59, 1.13, 16.1], [3.59, 9.1, 16.99], [3.59, 5.36, 16.99], [0.0, 2.41, 17.41], [1.8, 5.46, 17.43], [1.8, 9.0, 17.43], [0.0, 7.23, 17.87], [1.8, 2.41, 18.16], [3.59, 4.18, 18.6], [3.59, 0.64, 18.6], [1.8, 7.23, 18.62], [1.8, 0.54, 19.04], [1.8, 4.28, 19.04], [1.83, 5.95, 19.92], [1.83, 8.52, 19.92], [1.83, 3.69, 20.78], [1.79, 1.14, 20.77], [1.86, 9.12, 21.63], [1.88, 5.36, 21.65], [1.85, 2.41, 22.1], [0.08, 5.47, 22.09], [0.07, 9.01, 22.07], [1.86, 7.24, 22.46], [0.05, 2.41, 22.88], [1.95, 4.19, 23.29], [1.76, 0.62, 23.26], [0.06, 7.25, 23.2], [3.54, 0.5, 23.76], [0.18, 4.3, 23.78], [0.39, 6.01, 24.51], [3.31, 8.51, 24.53], [3.59, 13.49, 6.76], [3.59, 10.61, 6.77], [3.59, 18.85, 7.84], [3.59, 14.9, 7.84], [3.59, 12.05, 7.79], [1.79, 15.16, 8.03], [1.79, 18.59, 8.04], [3.59, 16.88, 8.49], [1.79, 12.05, 8.72], [3.59, 13.85, 9.35], [3.59, 10.26, 9.35], [1.79, 16.87, 9.31], [1.79, 10.29, 9.72], [1.79, 13.81, 9.72], [1.79, 15.57, 10.58], [1.79, 18.17, 10.58], [1.79, 13.32, 11.45], [1.79, 10.78, 11.45], [1.8, 18.74, 12.33], [1.8, 15.0, 12.33], [1.8, 12.05, 12.74], [0.0, 15.1, 12.76], [0.0, 18.64, 12.76], [1.8, 16.87, 13.21], [0.0, 12.05, 13.49], [1.8, 13.82, 13.94], [1.8, 10.28, 13.94], [0.0, 16.87, 13.96], [0.0, 10.18, 14.37], [0.0, 13.92, 14.37], [0.0, 15.59, 15.27], [0.0, 18.15, 15.27], [3.59, 13.33, 16.1], [3.59, 10.77, 16.1], [3.59, 18.74, 16.99], [3.59, 15.0, 16.99], [0.0, 12.05, 17.41], [1.8, 15.1, 17.43], [1.8, 18.64, 17.43], [0.0, 16.87, 17.87], [1.8, 12.05, 18.16], [3.59, 13.82, 18.6], [3.59, 10.28, 18.6], [1.8, 16.87, 18.62], [1.8, 10.18, 19.04], [1.8, 13.92, 19.04], [1.76, 15.59, 19.93], [1.77, 18.16, 19.93], [1.76, 13.33, 20.77], [1.8, 10.79, 20.75], [1.74, 18.75, 21.65], [1.71, 15.0, 21.66], [1.74, 12.05, 22.08], [3.51, 15.1, 22.09], [3.53, 18.63, 22.09], [1.73, 16.86, 22.48], [3.53, 12.05, 22.86], [1.64, 13.8, 23.3], [1.84, 10.28, 23.22], [3.54, 16.86, 23.22], [0.05, 10.18, 23.71], [3.41, 13.88, 23.79], [3.26, 15.58, 24.54], [0.28, 18.1, 24.55], [2.72, 10.79, 45.09], [0.95, 14.41, 44.88], [0.96, 11.96, 44.13], [2.74, 15.33, 44.29], [2.75, 12.87, 43.61], [0.94, 16.55, 43.3], [2.74, 15.06, 42.21], [0.95, 12.29, 41.92], [0.95, 16.32, 41.26], [2.75, 13.19, 41.36], [2.74, 10.78, 40.73], [0.95, 14.44, 40.42], [2.74, 12.93, 39.28], [0.95, 16.64, 38.97], [0.95, 14.24, 38.36], [2.74, 11.07, 38.4], [2.74, 15.11, 37.8], [0.95, 12.38, 37.48], [2.74, 10.85, 36.33], [0.95, 14.56, 36.02], [0.95, 12.17, 35.41], [2.74, 15.41, 35.45], [2.74, 13.03, 34.86], [0.95, 10.3, 34.53], [2.74, 15.2, 33.38], [0.95, 12.48, 33.07], [0.95, 16.51, 32.46], [2.74, 13.34, 32.5], [2.74, 10.95, 31.91], [0.95, 14.65, 31.58], [2.67, 13.18, 30.41], [0.91, 10.36, 30.21], [1.06, 14.41, 29.51], [2.71, 11.18, 29.61], [2.85, 15.39, 28.81], [0.8, 12.39, 28.79], [2.6, 11.13, 27.42], [1.16, 14.22, 27.24], [0.81, 12.2, 26.73], [2.92, 15.36, 26.57], [3.05, 13.3, 25.55], [0.45, 10.65, 25.42], [2.72, 4.37, 45.09], [0.95, 7.99, 44.88], [0.96, 5.53, 44.13], [2.74, 8.9, 44.29], [2.75, 6.44, 43.61], [0.94, 10.12, 43.3], [2.74, 8.64, 42.21], [0.95, 5.86, 41.92], [0.95, 9.9, 41.26], [2.75, 6.76, 41.36], [2.74, 4.35, 40.73], [0.95, 8.01, 40.42], [2.74, 6.51, 39.28], [0.95, 10.21, 38.97], [0.95, 7.82, 38.36], [2.74, 4.64, 38.4], [2.74, 8.68, 37.8], [0.95, 5.95, 37.48], [2.74, 4.43, 36.33], [0.95, 8.13, 36.02], [0.95, 5.74, 35.41], [2.74, 8.99, 35.45], [2.74, 6.6, 34.86], [0.95, 3.87, 34.53], [2.74, 8.78, 33.38], [0.95, 6.06, 33.07], [0.95, 10.09, 32.46], [2.74, 6.91, 32.5], [2.74, 4.52, 31.91], [0.95, 8.22, 31.58], [2.67, 6.7, 30.44], [0.97, 3.99, 30.12], [0.92, 8.04, 29.52], [2.77, 4.85, 29.57], [2.71, 8.96, 29.07], [0.78, 6.16, 28.62], [2.54, 4.5, 27.48], [0.92, 8.69, 27.32], [0.72, 5.75, 26.58], [2.79, 9.05, 26.5], [2.53, 6.88, 26.5], [0.46, 3.77, 25.53], [2.72, 17.22, 45.09], [0.95, 1.56, 44.88], [0.96, 18.39, 44.13], [2.74, 2.48, 44.29], [2.75, 0.02, 43.61], [0.94, 3.7, 43.3], [2.74, 2.21, 42.21], [0.95, 18.72, 41.92], [0.95, 3.47, 41.26], [2.75, 0.33, 41.36], [2.74, 17.2, 40.73], [0.95, 1.59, 40.42], [2.74, 0.08, 39.28], [0.95, 3.79, 38.97], [0.95, 1.39, 38.36], [2.74, 17.49, 38.4], [2.74, 2.25, 37.8], [0.95, 18.81, 37.48], [2.74, 17.28, 36.33], [0.95, 1.71, 36.02], [0.95, 18.59, 35.41], [2.74, 2.56, 35.45], [2.74, 0.17, 34.86], [0.95, 16.73, 34.53], [2.74, 2.35, 33.38], [0.95, 18.91, 33.07], [0.95, 3.66, 32.46], [2.74, 0.48, 32.5], [2.74, 17.38, 31.91], [0.95, 1.79, 31.58], [2.78, 0.25, 30.46], [1.0, 16.72, 30.12], [1.09, 1.46, 29.56], [2.79, 17.67, 29.52], [2.89, 2.38, 28.98], [1.0, 18.84, 28.79], [2.81, 18.07, 27.34], [1.15, 1.64, 27.32], [0.96, 18.63, 26.56], [2.97, 2.53, 26.79], [3.15, 0.93, 25.49], [1.13, 16.53, 26.53]], "largest_force_eV_per_A": 0.025}, "notes_on_the_results": {"warnings": ["The slab of ZrO₂ carries a field, by which its levels are put 0.12 eV lower at the interface than in its middle. The values are less sure for that."]}, "run_times": ["structure search with the learned potential PET-MAD and D3 (254 atoms): 1,081 s on 16 vCPUs (AMD EPYC).", "r²SCAN+rVV10 potentials and edges of a bulk crystal in our DFT code, 2 runs (6 to 16 atoms): 4 to 7 s each on 16 vCPUs (AMD EPYC).", "HSE06 band edges of a bulk crystal in our DFT code, 2 runs (6 to 16 atoms): 6 to 11 s each on 16 vCPUs (AMD EPYC).", "r²SCAN+rVV10 relaxation of a slab in our DFT code, 3 runs (126 to 254 atoms): 182 to 3,273 s each on 16 vCPUs (Intel Xeon).", "r²SCAN+rVV10 single point of a slab in our DFT code, 3 runs (126 to 254 atoms): 68 to 366 s each on 16 vCPUs (Intel Xeon)."]}